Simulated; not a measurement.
{"material": "R-3m PdCoO₂(0001) on Cm B₄C(010)", "family": "metals on semiconductors and insulators", "design": {"substrate": "B4C", "film": "PdCoO2", "fit": 1}, "method": "One abrupt interface between two stoichiometric slabs in vacuum, at 0 K, with the film strained to the substrate. Indices are on the axes of each space group's standard setting. Each crystal was relaxed beforehand in r²SCAN+rVV10 in VASP. The learned potential PET-MAD ranked its faces and endings, and with D3 chose the arrangement, and but for magnetic metals and some other magnets set the film's thinning and inner displacements and each slab's far face, which DFT holds as they are. r²SCAN+rVV10 in our DFT code (PAW, 480 eV, dipole correction) relaxed up to 6 Å on each side of the interface, and the same atoms of each slab alone, for up to three pairs of endings. The values are those of the pair with the highest work of separation less the cost of its two cuts, which is the potential's less what the bare slabs gain in DFT. Band edges are those of the unstrained bulk crystals in HSE06, plus any spin–orbit shift from r²SCAN in VASP, lined up by the atoms' potentials in each slab's middle, and followed to the interface along any field there.", "check_against_measurements": {"summary": "The barriers were compared with published measurements on 249 pairs, whatever face was measured and with a pair's two barriers related by its measured gap, and were 0.45 eV off for electrons and 0.53 for holes (root mean square), with the largest misses on wide gaps. Their differences between two substrates under one metal beat predicting none, though for electrons only narrowly without the gaps of over 5 eV, but those between two metals on one substrate didn't: they were 0.44 eV off against 0.38, though 70% of those measured at 0.2 eV or more had the right sign. The works were compared with those of 62 pairs, mostly from liquid drops on ceramics or glass and then raised by 28% (the median by which the solid metals' calculated surface energies exceed their liquids' measured surface tensions), and were 0.76 J/m² too high on average, most of all on nitrides, SiC and diamond, and their differences were worse than predicting none (1.04 against 0.54 J/m²). The dipole is unchecked. Where two metals' barriers were calculated to differ by 0.65 eV or more, the measured difference was typically a third of that, so a ranking of metals is the calculation's, and may not hold in real contacts. The 25 electron barriers that were calculated at 0.6 eV or less, with 1.5 eV or more for holes, were 0.5 eV too low on average. About a fifth of the library was added after this comparison: most of its magnets, ordered alloys and semimetals, every crystal of over 24 atoms, and those with Pr, Nd or a noble gas. Eleven electron barriers with those metals, seven of them Cr's, were then 0.77 eV off, or 0.43 without Cr on BN, which was 2.2 eV too low. Three more were stopped unfinished.", "properties": {"electron barrier": {"bar": "missed, with an error in a change of substrate of 0.63 eV, against a bar of 0.40 and 1.31 for predicting no change", "least_change_taken_as_resolved": "0.65 eV"}, "hole barrier": {"bar": "missed, with an error in a change of substrate of 0.80 eV, against a bar of 0.40 and 1.71 for predicting no change", "least_change_taken_as_resolved": "0.8 eV"}}, "failed": {"a barrier's change between two metals on one substrate": "an error of 0.44 eV, against a bar of 0.40 and 0.38 for predicting no change", "work of separation": "an error in a change of 1.04 J/m², against a bar of 0.45 and 0.54 for predicting no change"}}, "known_limit": "Against measurements of liquid metals on crystals with a gap, this method's works of separation did worse than predicting no change. They are those of ideal, clean faces, and can be many times the measured ones, above all on diamond, SiC and nitrides.", "warnings": ["B₄C is a small ordered cell, which stands for a crystal whose mixed atoms are usually disordered. Its gap and band edges may differ from a random one's by a few tenths of an eV.", "Real boron carbide's gap is much narrower than any ordered cell's.", "Nothing tests how far the two crystals would react in time, or whether this interface could be grown. Other faces, endings or oxygen contents can give very different values."], "caution": "Some of these results are doubtful; see the notes after them.", "substrate": {"formula": "B4C", "space_group": "Cm", "lattice_lengths_A": [8.747, 5.592, 5.041], "face": "(010)", "cells_in_the_ending": 1, "outer_planes_before_relaxing": "B₂, B₂ at 0.5 Å, B₄C₃ at 1.4 Å, B₂ at 2.3 Å", "on_the_relaxed_bare_face": "each element's outermost atom lies at a depth of 0.0 Å for B and 1.3 Å for C", "hse06_gap_eV": 3.78, "r2scan_rvv10_gap_without_spin_orbit_coupling_eV": 3.19, "spin_orbit_coupling_included": false, "bare_ionisation_energy_eV": 6.05, "bare_electron_affinity_eV": 2.27}, "film": {"formula": "PdCoO2", "space_group": "R-3m", "lattice_lengths_A": [2.817, 2.817, 17.74], "face": "(0001)", "cells_in_the_ending": 1, "outer_planes_before_relaxing": "O, Co at 1.0 Å, O at 1.9 Å", "on_the_relaxed_bare_face": "each element's outermost atom lies at a depth of 0.0 Å for O, 0.9 Å for Co and 3.8 Å for Pd", "note": "The lattice lengths are the unstrained crystal's, and the bare levels the strained film's.", "bare_work_function_eV": 7.88}, "fit": "11 cells of PdCoO₂(0001) on 2 of B₄C(010), with [4-510] along [101], in 77.3 Å² and 268 atoms; the film is strained by +4.7% and −2.3% in the plane and −0.2% along its normal", "values": {"electron_barrier_eV": 2.37, "hole_barrier_eV": 1.41, "work_of_separation_J_per_m2": 4.87, "shortest_distance_across_A": 1.4, "interface_dipole_eV": 3.23}, "standard_errors": {"work_of_separation_J_per_m2": 0.03, "electron_barrier_eV": 0.04, "hole_barrier_eV": 0.04, "interface_dipole_eV": 1.76, "shortest_distance_across_A": 0.3}, "definitions": {"electron_barrier_eV": "The substrate's conduction edge less the Fermi level.", "hole_barrier_eV": "The Fermi level less the substrate's valence edge.", "work_of_separation_J_per_m2": "The energy to part the interface into two relaxed slabs, with the film still strained.", "shortest_distance_across_A": "The shortest distance between an atom of the substrate and one of the film.", "interface_dipole_eV": "How far joining raises the film's levels against the substrate's, from where a common vacuum level puts them.", "standard_errors": "Rough allowances for tied endings, a field in a slab, charge in r²SCAN's bands or a semimetal's gap on the k-mesh. They aren't statistical, and leave out the method's own error."}, "search": ["the learned potential PET-MAD, with D3's dispersion, relaxed 64 placings of 4 pairs of endings, and has a work of separation of 4.89 J/m² for this one", "B₄C ends, before relaxing and in one cell of its face, in B₂, B₂ at 0.5 Å, B₄C₃ at 1.4 Å, B₂ at 2.3 Å", "PdCoO₂ ends, before relaxing and in one cell of its face, in O, Co at 1.0 Å, O at 1.9 Å"], "other_endings": ["in the same DFT with PdCoO₂ ending in Pd, O at 2.0 Å, Co at 3.0 Å, which ranks 0.04 J/m² behind: electron barrier 2.45 eV, hole barrier 1.34 eV, dipole −0.29 eV and work of separation 4.80 J/m², with a bare work function of 4.43 eV for PdCoO₂ and Pd–B nearest across (its joined cell's furthest atom, of Pd, moved 1.20 Å; less sure, for a field in a slab, states deep in a bare slab's gap, a rearranged joined cell and the start of a reaction or of mixing)", "in the same DFT with B₄C ending in B, B₂ at 0.5 Å, B at 1.0 Å, B₄C₃ at 1.9 Å (the cut goes through a plane of B₂, and leaves it partly filled, with B) and PdCoO₂ ending in Pd, O at 2.0 Å, Co at 3.0 Å, which ranks 0.33 J/m² behind: electron barrier 2.68 eV, hole barrier 1.10 eV, dipole −0.59 eV and work of separation 4.16 J/m², with a bare ionisation energy of 6.12 eV for B₄C, a bare work function of 4.43 eV for PdCoO₂ and Pd–B nearest across (its joined cell's furthest atom, of Pd, moved 1.79 Å; less sure, for states deep in a bare slab's gap, a rearranged joined cell and the start of a reaction or of mixing)", "another pair of endings ties with the first, in this ranking or in the potential's alone, so its values could have come first"], "bonding": "shortest distance across 1.40 Å (O–B, the film's atom first); contacts within 1.17 times their covalent radii and 0.7 Å of both atoms' shortest: O–B 12.9 per nm² at 1.40–1.50 Å", "structure": {"cell_A": [[0.831, 7.666, 0.0], [-10.083, 0.0, 0.0], [0.0, 0.0, 40.96]], "symbols": "B B B B B B B B C C C B B B B B B B B B B B B C C C B B B B B B B B B B B B C C C B B B B B B B B B B B B C C C B B B B B B B B B B B B C C C B B B B B B B B B B B B C C C B B B B B B B B B B B B C C C B B B B B B B B B B B B C C C B B B B B B B B B B B B C C C B B B B B B B B B B B B C C C B B B B B B B B B B B B C C C B B B B B B B B B B B B C C C B B B B Pd O Co O Pd O Co O Pd O Co O Pd O Co O Pd O Co O Pd O Co O Pd O Co O Pd O Co O Pd O Co O Pd O Co O Pd O Co O Pd O Co O Pd O Co O Pd O Co O Pd O Co O Pd O Co O Pd O Co O Pd O Co O Pd O Co O Pd O Co O Pd O Co O Pd O Co O", "substrate_atoms": 180, "positions_from_the_learned_potential_A": [[-2.04, 4.87, 6.72], [-0.63, 5.7, 6.72], [-0.63, 4.17, 7.25], [-2.03, 6.41, 7.26], [-2.15, 3.76, 8.03], [0.46, 5.27, 8.04], [-0.48, 6.82, 8.01], [-1.74, 1.48, 7.78], [-2.98, 5.3, 8.06], [-0.73, 0.56, 8.14], [-2.77, 2.39, 8.13], [-2.07, 6.59, 8.97], [-0.58, 4.01, 8.97], [0.04, 1.02, 9.39], [-3.51, 1.91, 9.4], [-0.56, 5.76, 9.46], [-2.08, 4.85, 9.48], [-3.52, 0.2, 9.94], [0.04, 2.72, 9.95], [-0.0, 0.01, 10.83], [-2.5, 1.41, 10.84], [-3.47, 2.93, 10.83], [-3.87, 5.32, 10.88], [-0.86, 1.5, 10.84], [-2.79, 4.38, 10.84], [0.1, 6.26, 10.83], [0.03, 2.73, 11.73], [-3.51, 0.19, 11.74], [-2.07, 4.85, 12.19], [-0.57, 5.76, 12.21], [-3.51, 1.92, 12.26], [0.04, 1.02, 12.27], [-0.58, 4.02, 12.72], [-2.08, 6.57, 12.73], [-2.11, 3.83, 13.63], [0.43, 5.25, 13.63], [-0.54, 6.77, 13.63], [-1.78, 1.49, 13.63], [-2.96, 5.34, 13.63], [-0.69, 0.56, 13.63], [-2.85, 2.44, 13.63], [-2.08, 6.57, 14.53], [-0.58, 4.02, 14.54], [0.04, 1.02, 14.99], [-3.51, 1.92, 15.0], [-0.57, 5.76, 15.05], [-2.07, 4.85, 15.07], [-3.51, 0.19, 15.52], [0.03, 2.73, 15.53], [0.83, 7.66, 16.43], [-2.51, 1.42, 16.43], [-3.47, 2.94, 16.43], [-3.89, 5.32, 16.43], [-0.86, 1.51, 16.43], [-2.8, 4.39, 16.43], [0.09, 6.27, 16.43], [0.03, 2.73, 17.33], [-3.51, 0.19, 17.33], [-2.07, 4.85, 17.79], [-0.57, 5.76, 17.8], [-3.51, 1.92, 17.85], [0.04, 1.02, 17.86], [-0.58, 4.02, 18.31], [-2.08, 6.57, 18.32], [-2.13, 3.84, 19.21], [0.44, 5.26, 19.22], [-0.51, 6.76, 19.21], [-1.77, 1.48, 19.18], [-2.97, 5.32, 19.21], [-0.67, 0.56, 19.22], [-2.85, 2.42, 19.23], [-2.02, 6.53, 20.07], [-0.63, 4.05, 20.09], [0.06, 1.05, 20.56], [-3.54, 1.89, 20.57], [-0.52, 5.74, 20.66], [-2.11, 4.85, 20.66], [-3.42, 0.13, 20.99], [-0.04, 2.8, 21.02], [-9.99, 0.0, 22.0], [-2.48, 1.38, 21.92], [-3.56, 2.91, 22.01], [-3.83, 5.03, 22.89], [-0.89, 1.55, 21.92], [-2.95, 4.37, 21.88], [0.29, 6.24, 21.88], [-0.15, 2.86, 22.8], [-3.3, 0.05, 22.79], [-3.49, 1.71, 23.25], [0.01, 1.2, 23.25], [-7.08, 4.87, 6.72], [-5.67, 5.7, 6.72], [-5.67, 4.17, 7.25], [-7.07, 6.41, 7.26], [-7.19, 3.76, 8.03], [-4.58, 5.27, 8.04], [-5.52, 6.82, 8.01], [-6.78, 1.48, 7.78], [-8.02, 5.3, 8.06], [-5.77, 0.56, 8.14], [-7.81, 2.39, 8.13], [-7.11, 6.59, 8.97], [-5.62, 4.01, 8.97], [-5.0, 1.02, 9.39], [-8.55, 1.91, 9.4], [-5.61, 5.76, 9.46], [-7.12, 4.85, 9.48], [-8.56, 0.2, 9.94], [-5.0, 2.72, 9.95], [-5.05, 0.01, 10.83], [-7.54, 1.41, 10.84], [-8.51, 2.93, 10.83], [-8.91, 5.32, 10.88], [-5.9, 1.5, 10.84], [-7.83, 4.38, 10.84], [-4.94, 6.26, 10.83], [-5.01, 2.73, 11.73], [-8.55, 0.19, 11.74], [-7.11, 4.85, 12.19], [-5.61, 5.76, 12.21], [-8.55, 1.92, 12.26], [-5.0, 1.02, 12.27], [-5.62, 4.02, 12.72], [-7.12, 6.57, 12.73], [-7.15, 3.83, 13.63], [-4.61, 5.25, 13.63], [-5.58, 6.77, 13.63], [-6.82, 1.49, 13.63], [-8.0, 5.34, 13.63], [-5.73, 0.56, 13.63], [-7.89, 2.44, 13.63], [-7.12, 6.57, 14.53], [-5.62, 4.02, 14.54], [-5.0, 1.02, 14.99], [-8.55, 1.92, 15.0], [-5.61, 5.76, 15.05], [-7.11, 4.85, 15.07], [-8.55, 0.19, 15.52], [-5.01, 2.73, 15.53], [-4.21, 7.66, 16.43], [-7.55, 1.42, 16.43], [-8.51, 2.94, 16.43], [-8.93, 5.32, 16.43], [-5.9, 1.51, 16.43], [-7.84, 4.39, 16.43], [-4.95, 6.27, 16.43], [-5.01, 2.73, 17.33], [-8.55, 0.19, 17.33], [-7.11, 4.85, 17.79], [-5.61, 5.76, 17.8], [-8.55, 1.92, 17.85], [-5.0, 1.02, 17.86], [-5.62, 4.02, 18.31], [-7.12, 6.57, 18.32], [-7.17, 3.86, 19.23], [-4.61, 5.23, 19.23], [-5.56, 6.75, 19.23], [-6.8, 1.49, 19.17], [-8.0, 5.35, 19.23], [-5.73, 0.54, 19.21], [-7.87, 2.44, 19.2], [-7.03, 6.62, 20.16], [-5.7, 3.97, 20.17], [-5.01, 0.91, 20.59], [-8.56, 2.02, 20.57], [-5.55, 5.66, 20.7], [-7.17, 4.94, 20.7], [-8.48, 0.28, 21.13], [-5.09, 2.65, 21.15], [-3.94, 7.27, 21.86], [-7.55, 1.57, 21.99], [-8.69, 3.23, 21.89], [-8.93, 5.54, 22.89], [-5.93, 1.4, 21.98], [-8.1, 4.68, 21.93], [-4.63, 5.91, 21.93], [-5.09, 2.35, 22.99], [-8.5, 0.56, 23.0], [-8.63, 2.3, 23.24], [-4.93, 0.6, 23.2], [-4.26, 3.02, 34.24], [-4.26, 3.05, 32.19], [-6.44, 5.35, 31.26], [-5.34, 4.16, 30.32], [-5.33, 4.22, 28.33], [-5.33, 4.3, 26.32], [-6.86, 3.73, 25.39], [-6.43, 5.3, 24.45], [-1.59, 2.33, 34.24], [-1.58, 2.35, 32.19], [-3.77, 4.65, 31.26], [-2.66, 3.46, 30.32], [-2.63, 3.52, 28.31], [-2.58, 3.59, 26.28], [-4.2, 3.12, 25.45], [-3.82, 4.78, 24.27], [-9.0, 1.63, 34.24], [-8.99, 1.66, 32.19], [-1.09, 3.95, 31.26], [0.01, 2.76, 30.32], [0.01, 2.76, 28.35], [0.03, 2.75, 26.35], [-1.51, 2.31, 25.41], [-0.79, 3.59, 23.91], [-4.88, 5.81, 34.24], [-4.87, 5.84, 32.19], [-7.89, 0.47, 31.26], [-5.95, 6.94, 30.32], [-5.97, 6.97, 28.33], [-6.01, 7.01, 26.34], [-7.56, 6.37, 25.38], [-7.96, 0.21, 24.33], [-2.2, 5.11, 34.24], [-2.2, 5.14, 32.19], [-4.38, 7.44, 31.26], [-3.28, 6.25, 30.32], [-3.27, 6.28, 28.3], [-3.26, 6.32, 26.27], [-4.91, 5.86, 25.36], [-4.4, 7.63, 24.44], [0.47, 4.42, 34.24], [0.48, 4.44, 32.19], [-1.71, 6.74, 31.26], [-0.6, 5.55, 30.32], [-0.62, 5.53, 28.28], [-0.63, 5.48, 26.17], [-2.19, 5.15, 25.25], [-1.91, 6.97, 23.99], [-6.94, 3.72, 34.24], [-6.93, 3.75, 32.19], [-9.12, 6.04, 31.26], [-8.01, 4.85, 30.32], [-8.03, 4.82, 28.33], [-8.06, 4.79, 26.33], [-9.57, 4.24, 25.31], [-9.03, 5.79, 24.27], [-6.32, 0.93, 34.24], [-6.32, 0.96, 32.19], [-8.5, 3.26, 31.26], [-7.4, 2.06, 30.32], [-7.4, 2.06, 28.37], [-7.4, 2.08, 26.41], [-8.96, 1.47, 25.58], [-8.38, 2.92, 24.51], [-3.65, 0.24, 34.24], [-3.64, 0.26, 32.19], [-5.83, 2.56, 31.26], [-4.72, 1.37, 30.32], [-4.73, 1.43, 28.35], [-4.74, 1.5, 26.38], [-6.33, 0.98, 25.46], [-5.67, 2.68, 24.3], [-0.14, 7.2, 34.24], [-0.14, 7.23, 32.19], [-3.15, 1.86, 31.26], [-2.05, 0.67, 30.32], [-2.05, 0.66, 28.34], [-2.04, 0.65, 26.35], [-3.63, 0.28, 25.45], [-3.11, 1.89, 24.59], [-7.55, 6.51, 34.24], [-7.54, 6.54, 32.19], [-0.48, 1.17, 31.26], [-8.63, 7.64, 30.32], [-8.67, 7.57, 28.35], [-8.71, 7.51, 26.37], [-0.16, 7.09, 25.34], [-0.47, 1.02, 24.55]], "relaxed_positions_A": [[-2.04, 4.87, 6.72], [-0.63, 5.7, 6.72], [-0.63, 4.17, 7.25], [-2.03, 6.41, 7.26], [-2.15, 3.76, 8.03], [0.46, 5.27, 8.04], [-0.48, 6.82, 8.01], [-1.74, 1.48, 7.78], [-2.98, 5.3, 8.06], [-0.73, 0.56, 8.14], [-2.77, 2.39, 8.13], [-2.07, 6.59, 8.97], [-0.58, 4.01, 8.97], [0.04, 1.02, 9.39], [-3.51, 1.91, 9.4], [-0.56, 5.76, 9.46], [-2.08, 4.85, 9.48], [-3.52, 0.2, 9.94], [0.04, 2.72, 9.95], [-0.0, 0.01, 10.83], [-2.5, 1.41, 10.84], [-3.47, 2.93, 10.83], [-3.87, 5.32, 10.88], [-0.86, 1.5, 10.84], [-2.79, 4.38, 10.84], [0.1, 6.26, 10.83], [0.03, 2.73, 11.73], [-3.51, 0.19, 11.74], [-2.07, 4.85, 12.19], [-0.57, 5.76, 12.21], [-3.51, 1.92, 12.26], [0.04, 1.02, 12.27], [-0.58, 4.02, 12.72], [-2.08, 6.57, 12.73], [-2.11, 3.83, 13.63], [0.43, 5.25, 13.63], [-0.54, 6.77, 13.63], [-1.78, 1.49, 13.63], [-2.96, 5.34, 13.63], [-0.69, 0.56, 13.63], [-2.85, 2.44, 13.63], [-2.08, 6.57, 14.53], [-0.58, 4.02, 14.54], [0.04, 1.02, 14.99], [-3.51, 1.92, 15.0], [-0.57, 5.76, 15.05], [-2.07, 4.85, 15.07], [-3.51, 0.19, 15.52], [0.03, 2.73, 15.53], [0.83, 7.66, 16.43], [-2.51, 1.42, 16.43], [-3.47, 2.94, 16.43], [-3.89, 5.32, 16.43], [-0.86, 1.51, 16.43], [-2.8, 4.39, 16.43], [0.09, 6.27, 16.43], [0.03, 2.73, 17.33], [-3.51, 0.19, 17.33], [-2.07, 4.85, 17.79], [-0.57, 5.76, 17.8], [-3.51, 1.92, 17.85], [0.04, 1.02, 17.86], [-0.58, 4.02, 18.31], [-2.08, 6.57, 18.32], [-2.13, 3.85, 19.21], [0.43, 5.26, 19.21], [-0.52, 6.76, 19.21], [-1.78, 1.49, 19.22], [-2.96, 5.34, 19.2], [-0.68, 0.56, 19.22], [-2.86, 2.44, 19.22], [-2.02, 6.55, 20.08], [-0.63, 4.04, 20.09], [0.06, 1.04, 20.57], [-3.54, 1.91, 20.58], [-0.53, 5.74, 20.66], [-2.12, 4.86, 20.68], [-3.41, 0.14, 21.01], [-0.05, 2.79, 21.03], [-9.98, -0.03, 22.01], [-2.48, 1.42, 21.94], [-3.55, 2.94, 22.01], [-3.82, 5.05, 22.96], [-0.88, 1.56, 21.94], [-2.96, 4.43, 21.92], [0.28, 6.18, 21.92], [-0.16, 2.89, 22.83], [-3.28, 0.04, 22.83], [-3.49, 1.73, 23.29], [0.0, 1.2, 23.27], [-7.08, 4.87, 6.72], [-5.67, 5.7, 6.72], [-5.67, 4.17, 7.25], [-7.07, 6.41, 7.26], [-7.19, 3.76, 8.03], [-4.58, 5.27, 8.04], [-5.52, 6.82, 8.01], [-6.78, 1.48, 7.78], [-8.02, 5.3, 8.06], [-5.77, 0.56, 8.14], [-7.81, 2.39, 8.13], [-7.11, 6.59, 8.97], [-5.62, 4.01, 8.97], [-5.0, 1.02, 9.39], [-8.55, 1.91, 9.4], [-5.61, 5.76, 9.46], [-7.12, 4.85, 9.48], [-8.56, 0.2, 9.94], [-5.0, 2.72, 9.95], [-5.05, 0.01, 10.83], [-7.54, 1.41, 10.84], [-8.51, 2.93, 10.83], [-8.91, 5.32, 10.88], [-5.9, 1.5, 10.84], [-7.83, 4.38, 10.84], [-4.94, 6.26, 10.83], [-5.01, 2.73, 11.73], [-8.55, 0.19, 11.74], [-7.11, 4.85, 12.19], [-5.61, 5.76, 12.21], [-8.55, 1.92, 12.26], [-5.0, 1.02, 12.27], [-5.62, 4.02, 12.72], [-7.12, 6.57, 12.73], [-7.15, 3.83, 13.63], [-4.61, 5.25, 13.63], [-5.58, 6.77, 13.63], [-6.82, 1.49, 13.63], [-8.0, 5.34, 13.63], [-5.73, 0.56, 13.63], [-7.89, 2.44, 13.63], [-7.12, 6.57, 14.53], [-5.62, 4.02, 14.54], [-5.0, 1.02, 14.99], [-8.55, 1.92, 15.0], [-5.61, 5.76, 15.05], [-7.11, 4.85, 15.07], [-8.55, 0.19, 15.52], [-5.01, 2.73, 15.53], [-4.21, 7.66, 16.43], [-7.55, 1.42, 16.43], [-8.51, 2.94, 16.43], [-8.93, 5.32, 16.43], [-5.9, 1.51, 16.43], [-7.84, 4.39, 16.43], [-4.95, 6.27, 16.43], [-5.01, 2.73, 17.33], [-8.55, 0.19, 17.33], [-7.11, 4.85, 17.79], [-5.61, 5.76, 17.8], [-8.55, 1.92, 17.85], [-5.0, 1.02, 17.86], [-5.62, 4.02, 18.31], [-7.12, 6.57, 18.32], [-7.17, 3.86, 19.23], [-4.61, 5.23, 19.23], [-5.56, 6.75, 19.24], [-6.81, 1.49, 19.22], [-8.0, 5.36, 19.22], [-5.73, 0.54, 19.22], [-7.88, 2.45, 19.21], [-7.04, 6.62, 20.17], [-5.69, 3.98, 20.17], [-5.0, 0.91, 20.59], [-8.57, 2.03, 20.58], [-5.55, 5.67, 20.71], [-7.17, 4.94, 20.73], [-8.49, 0.28, 21.15], [-5.07, 2.66, 21.15], [-3.91, 7.25, 21.87], [-7.55, 1.58, 22.0], [-8.71, 3.26, 21.88], [-8.95, 5.54, 22.96], [-5.92, 1.41, 21.99], [-8.13, 4.72, 21.96], [-4.59, 5.87, 21.95], [-5.1, 2.36, 23.02], [-8.49, 0.56, 23.03], [-8.64, 2.32, 23.27], [-4.93, 0.59, 23.22], [-4.27, 3.01, 34.31], [-4.27, 3.03, 32.25], [-6.45, 5.33, 31.32], [-5.35, 4.14, 30.38], [-5.34, 4.22, 28.39], [-5.33, 4.28, 26.39], [-6.86, 3.73, 25.45], [-6.43, 5.28, 24.5], [-1.6, 2.31, 34.31], [-1.59, 2.34, 32.25], [-3.78, 4.63, 31.32], [-2.67, 3.44, 30.38], [-2.64, 3.51, 28.37], [-2.59, 3.6, 26.34], [-4.21, 3.11, 25.51], [-3.83, 4.75, 24.33], [-9.01, 1.61, 34.31], [-9.0, 1.64, 32.25], [-1.1, 3.94, 31.32], [0.0, 2.75, 30.38], [0.01, 2.75, 28.4], [0.03, 2.76, 26.39], [-1.52, 2.32, 25.47], [-0.79, 3.62, 23.93], [-4.89, 5.79, 34.31], [-4.88, 5.82, 32.25], [-7.9, 0.45, 31.32], [-5.96, 6.93, 30.38], [-5.98, 6.96, 28.39], [-6.01, 7.0, 26.4], [-7.55, 6.37, 25.44], [-7.95, 0.21, 24.36], [-2.21, 5.1, 34.31], [-2.21, 5.12, 32.25], [-4.39, 7.42, 31.32], [-3.29, 6.23, 30.38], [-3.28, 6.29, 28.36], [-3.26, 6.31, 26.31], [-4.92, 5.85, 25.42], [-4.42, 7.61, 24.46], [0.46, 4.4, 34.31], [0.47, 4.43, 32.25], [-1.72, 6.72, 31.32], [-0.61, 5.53, 30.38], [-0.63, 5.52, 28.33], [-0.64, 5.49, 26.21], [-2.19, 5.14, 25.27], [-1.9, 6.96, 24.01], [-6.95, 3.7, 34.31], [-6.94, 3.73, 32.25], [-9.12, 6.03, 31.32], [-8.02, 4.84, 30.38], [-8.04, 4.81, 28.39], [-8.06, 4.79, 26.39], [-9.56, 4.26, 25.35], [-9.03, 5.85, 24.33], [-6.33, 0.92, 34.31], [-6.32, 0.94, 32.25], [-8.51, 3.24, 31.32], [-7.41, 2.05, 30.38], [-7.4, 2.05, 28.42], [-7.4, 2.07, 26.46], [-8.96, 1.48, 25.6], [-8.38, 2.95, 24.53], [-3.66, 0.22, 34.31], [-3.65, 0.25, 32.25], [-5.84, 2.54, 31.32], [-4.73, 1.35, 30.38], [-4.73, 1.42, 28.41], [-4.75, 1.48, 26.44], [-6.34, 0.97, 25.5], [-5.68, 2.66, 24.33], [-0.15, 7.19, 34.31], [-0.15, 7.22, 32.25], [-3.16, 1.85, 31.32], [-2.06, 0.65, 30.38], [-2.06, 0.64, 28.39], [-2.05, 0.63, 26.4], [-3.64, 0.27, 25.49], [-3.11, 1.9, 24.63], [-7.56, 6.49, 34.31], [-7.55, 6.52, 32.25], [-0.49, 1.15, 31.32], [-8.64, 7.62, 30.38], [-8.67, 7.57, 28.4], [-8.71, 7.52, 26.41], [-0.17, 7.1, 25.37], [-0.48, 1.03, 24.58]], "largest_force_eV_per_A": 0.043}, "notes_on_the_results": {"warnings": ["Alone, the slab of B₄C has states deep in its gap, as a face that isn't fully reconstructed does. Its bare levels, the dipole and the work may therefore be far from a real surface's, and so may the line-up where the crystals hardly bond."]}, "run_times": ["structure search with the learned potential PET-MAD and D3 (268 atoms): 1,781 s on 16 vCPUs (AMD EPYC).", "r²SCAN+rVV10 potentials and edges of a bulk crystal in our DFT code (15 atoms): 5 s on 16 vCPUs (AMD EPYC).", "HSE06 band edges of a bulk crystal in our DFT code (15 atoms): 6 s on 16 vCPUs (AMD EPYC).", "r²SCAN+rVV10 relaxation of a slab in our DFT code, 7 runs (88 to 268 atoms): 96 to 691 s each on 16 vCPUs (AMD EPYC).", "r²SCAN+rVV10 single point of a slab in our DFT code, 7 runs (88 to 268 atoms): 92 to 967 s each on 16 vCPUs (AMD EPYC, Intel Xeon)."]}